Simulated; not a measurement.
{"formula": "Pb3SBr4", "space_group": "P2_1/m", "property": "Bader charges", "method": {"name": "r²SCAN+rVV10, with Bader's analysis of the density", "program": "our DFT code", "known_error": "In our tests on over 100 crystals, our DFT code's and VASP's mean charges of an element differed by 0.01 e in the median, and by about 0.3 e at most, in perchlorates, where our DFT code's match a calculation with all the electrons."}, "notes": ["Sites are numbered by element in the order of the structure's list, and are given only where an element's atoms differ by 0.05 e or more.", "A Bader charge is not an oxidation state: in a salt it's usually smaller, and in an alloy it also counts how the atoms share the space.", "Our own script averages the atoms' charges, and gives any maximum of the density on a bond between two like atoms of a non-metal or metalloid to those atoms.", "The values leave out spin–orbit coupling.", "The remaining notes are on the crystal's structure and ground state.", "Without spin–orbit coupling, the gap in r²SCAN+rVV10 of a halide of Tl or Pb is typically about 10% too narrow.", "With spin–orbit coupling a gap in r²SCAN+rVV10 is usually too narrow, so it needn't be nearer the real one than the gap without."], "structure": {"cell": {"a": 8.154, "b": 4.365, "c": 14.245, "beta": 101.41}, "sites": [["Pb", "2e", 0.2028, 0.25, 0.0793], ["Pb", "2e", 0.7508, 0.25, 0.5508], ["Pb", "2e", 0.7849, 0.25, 0.2198], ["S", "2e", 0.8582, 0.25, 0.0444], ["Br", "2e", 0.1583, 0.25, 0.5808], ["Br", "2e", 0.4509, 0.25, 0.8556], ["Br", "2e", 0.4524, 0.25, 0.3785], ["Br", "2e", 0.9153, 0.25, 0.7662]], "relaxed_in": "r²SCAN+rVV10", "starting_structure": "a guess, made by putting other elements into another crystal's structure, and relaxing or resizing it with learned potentials"}, "values": {"mean_charges_e": {"Pb": 1.16, "S": -0.95, "Br": -0.63}, "charges_of_unlike_sites_e": {"Pb1": 1.11, "Pb2": 1.21, "Pb3": 1.16}, "mean_basin_volumes_Å3": {"Pb": 25.9, "S": 27.3, "Br": 35.9}}, "ground_state": {"method": "r²SCAN+rVV10", "program": "our DFT code", "energy_above_hull_meV_per_atom": 0, "magnetic_order": "none"}, "run_times": {"this_property": ["Our DFT code, r²SCAN+rVV10 single point with Bader charges (16 atoms, 84 k-points): 17 s on 16 vCPUs (Intel Xeon)."]}}